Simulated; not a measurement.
{"material": "Pm-3m CsPbF₃(100) on I4/mmm Ba₂ZrO₄(001)", "family": "junctions of semiconductors and insulators", "design": {"substrate": "Ba2ZrO4", "film": "CsPbF3", "fit": 1}, "method": "One abrupt interface between two stoichiometric slabs in vacuum, at 0 K, with the film strained to the substrate. Indices are on the axes of each space group's standard setting. Each crystal was relaxed beforehand in r²SCAN+rVV10 in VASP. The learned potential PET-MAD ranked its faces and endings, and with D3 chose the arrangement, and but for magnetic metals and some other magnets set the film's thinning and inner displacements and each slab's far face, which DFT holds as they are. r²SCAN+rVV10 in our DFT code (PAW, 480 eV, dipole correction) relaxed up to 6 Å on each side of the interface, and the same atoms of each slab alone, for up to three pairs of endings. The values are those of the pair with the highest work of separation less the cost of its two cuts, which is the potential's less what the bare slabs gain in DFT. Band edges are those of the unstrained bulk crystals in HSE06, plus any spin–orbit shift, lined up by the atoms' potentials in each slab's middle, and followed to the interface along any field there. The spin–orbit shifts of CsPbF₃ are HSE06's own, on that build. They're how far the whole zone's edges move, against the mean potential, when the coupling is turned on. The spin–orbit shifts of Ba₂ZrO₄ are from r²SCAN in VASP.", "check_against_measurements": {"summary": "The valence offsets were compared with published measurements on 103 pairs, whatever face was measured, and the conduction offsets on 40, many of them derived from measured gaps. They were 0.91 and 0.93 eV off (root mean square). Half of the valence offsets were within 0.38 eV, but 19 missed by over 1 eV, and the worst by 3.9 eV. Sorted afterwards, those with a face that is said to be made neutral by a partly filled plane, or with a warning of a field, did no better than predicting no change, and those with a gap of over 6 eV were about 1.2 eV off. The work and the dipole are unchecked. About a fifth of the library was added after this comparison: most of its magnets, ordered alloys and semimetals, every crystal of over 24 atoms, and those with Pr, Nd or a noble gas.", "properties": {"valence offset": {"bar": "missed, with a mean error in a change of 0.92 eV, against a bar of 0.35 and 1.76 for predicting no change", "least_change_taken_as_resolved": "0.95 eV"}, "conduction offset": {"bar": "missed, with a mean error in a change of 0.70 eV, against a bar of 0.35 and 1.42 for predicting no change", "least_change_taken_as_resolved": "0.95 eV"}}}, "known_limit": "Our DFT code often warns that a k-mesh, which is shifted off Γ, lacks the crystal's symmetry. For 107 bulk crystals with that warning, the HSE06 gaps were within 0.1 eV of VASP's. Its effect on the slabs is untested.", "warnings": ["Nothing tests how far the two crystals would react in time, or whether this interface could be grown. Other faces, endings or oxygen contents can give very different values."], "caution": "Some of these results are doubtful; see the notes after them.", "substrate": {"formula": "Ba2ZrO4", "space_group": "I4/mmm", "lattice_lengths_A": [4.182, 4.182, 13.431], "face": "(001)", "cells_in_the_ending": 1, "outer_planes_before_relaxing": "BaO, ZrO₂ at 2.1 Å", "on_the_relaxed_bare_face": "each element's outermost atom lies at a depth of 0.0 Å for O, 0.1 Å for Ba and 2.1 Å for Zr", "hse06_gap_eV": 4.61, "r2scan_rvv10_gap_without_spin_orbit_coupling_eV": 3.61, "spin_orbit_coupling_included": true, "bare_ionisation_energy_eV": 4.77, "bare_electron_affinity_eV": 0.16}, "film": {"formula": "CsPbF3", "space_group": "Pm-3m", "lattice_lengths_A": [4.801, 4.801, 4.801], "face": "(100)", "cells_in_the_ending": 1, "outer_planes_before_relaxing": "PbF₂, CsF at 2.4 Å", "on_the_relaxed_bare_face": "each element's outermost atom lies at a depth of 0.0 Å for Pb, 0.5 Å for F and 2.4 Å for Cs", "note": "The lattice lengths are the unstrained crystal's, and the bare levels the strained film's.", "hse06_gap_eV": 2.59, "r2scan_rvv10_gap_without_spin_orbit_coupling_eV": 3.04, "spin_orbit_coupling_included": true, "bare_ionisation_energy_eV": 4.82, "bare_electron_affinity_eV": 2.23}, "fit": "4 cells of CsPbF₃(100) on 5 of Ba₂ZrO₄(001), with [001] along [2-10], in 87.4 Å² and 185 atoms; the film is strained by −2.6% and −2.6% in the plane and +1.3% along its normal", "values": {"valence_offset_eV": 1.3, "conduction_offset_eV": -0.71, "work_of_separation_J_per_m2": 0.71, "shortest_distance_across_A": 2.3, "interface_dipole_eV": 1.36, "alignment": "straddling (type I), with the lower conduction edge in CsPbF₃ and the higher valence edge in CsPbF₃"}, "standard_errors": {}, "definitions": {"valence_offset_eV": "The film's valence edge less the substrate's.", "conduction_offset_eV": "The film's conduction edge less the substrate's.", "work_of_separation_J_per_m2": "The energy to part the interface into two relaxed slabs, with the film still strained.", "shortest_distance_across_A": "The shortest distance between an atom of the substrate and one of the film.", "interface_dipole_eV": "How far joining raises the film's levels against the substrate's, from where a common vacuum level puts them."}, "search": ["the learned potential PET-MAD, with D3's dispersion, relaxed 32 placings of 2 pairs of endings, and has a work of separation of 0.74 J/m² for this one", "Ba₂ZrO₄ ends, before relaxing and in one cell of its face, in BaO, ZrO₂ at 2.1 Å", "CsPbF₃ ends, before relaxing and in one cell of its face, in PbF₂, CsF at 2.4 Å"], "other_endings": ["in the same DFT with CsPbF₃ ending in CsF, PbF₂ at 2.4 Å, which ranks 0.17 J/m² behind: valence offset +0.30 eV, conduction offset −1.72 eV, dipole −1.10 eV and work of separation 0.51 J/m², with a bare ionisation energy of 3.37 eV for CsPbF₃ and F–Ba nearest across (its joined cell's furthest atom, of F, moved 3.32 Å; less sure, for a rearranged joined cell and the start of a reaction or of mixing)"], "bonding": "shortest distance across 2.30 Å (Pb–O, the film's atom first); contacts within 1.17 times their covalent radii and 0.7 Å of both atoms' shortest: Pb–O 4.6 per nm² at 2.30–2.35 Å, F–Ba 11.4 per nm² at 2.54–2.95 Å", "structure": {"cell_A": [[4.182, 8.363, 0.0], [-8.363, 4.182, 0.0], [0.0, 0.0, 50.4]], "symbols": "O Ba Zr O O Ba O O Ba Zr O O Ba O O Ba Zr O O Ba O O Ba Zr O O Ba O O Ba Zr O O Ba O O Ba Zr O O Ba O O Ba Zr O O Ba O O Ba Zr O O Ba O O Ba Zr O O Ba O O Ba Zr O O Ba O O Ba Zr O O Ba O O Ba Zr O O Ba O O Ba Zr O O Ba O O Ba Zr O O Ba O O Ba Zr O O Ba O Cs F Pb F F Cs F Pb F F Cs F Pb F F Cs F Pb F F Cs F Pb F F Cs F Pb F F Cs F Pb F F Cs F Pb F F Cs F Pb F F Cs F Pb F F Cs F Pb F F Cs F Pb F F Cs F Pb F F Cs F Pb F F Cs F Pb F F Cs F Pb F F", "substrate_atoms": 105, "positions_from_the_learned_potential_A": [[-4.19, 4.19, 6.59], [-2.09, 6.28, 6.7], [-4.18, 4.18, 8.65], [-2.1, 4.18, 8.65], [-4.19, 6.27, 8.66], [-2.09, 6.27, 10.66], [-4.19, 4.19, 10.8], [-2.09, 6.27, 13.26], [-4.18, 4.18, 13.4], [-2.09, 6.27, 15.38], [-4.18, 6.27, 15.38], [-2.09, 4.18, 15.38], [-4.18, 4.18, 17.36], [-2.09, 6.27, 17.5], [-4.11, 4.09, 20.01], [-2.08, 6.25, 20.11], [-4.17, 4.17, 22.11], [-2.08, 4.17, 22.26], [-4.16, 6.25, 21.96], [-2.18, 6.35, 24.07], [-4.26, 4.4, 24.26], [-4.19, 8.37, 6.59], [-2.09, 10.46, 6.7], [-4.18, 8.37, 8.65], [-2.1, 8.36, 8.65], [-4.19, 10.46, 8.66], [-2.09, 10.45, 10.66], [-4.19, 8.37, 10.8], [-2.09, 10.45, 13.26], [-4.18, 8.36, 13.4], [-2.09, 10.45, 15.38], [-4.18, 10.45, 15.38], [-2.09, 8.36, 15.38], [-4.18, 8.36, 17.36], [-2.09, 10.45, 17.5], [-4.19, 8.37, 19.84], [-2.08, 10.46, 20.1], [-4.18, 8.36, 21.98], [-2.08, 8.37, 21.92], [-4.19, 10.47, 21.96], [-2.18, 10.4, 24.01], [-4.19, 8.36, 23.97], [4.17, 8.37, 6.59], [-6.27, 6.28, 6.7], [-0.0, 0.0, 8.65], [-6.28, 4.18, 8.65], [-0.01, 2.09, 8.66], [-6.28, 6.27, 10.66], [-0.01, 0.01, 10.8], [-6.27, 6.27, 13.26], [0.0, 0.0, 13.4], [-6.27, 6.27, 15.38], [0.0, 2.09, 15.38], [-6.27, 4.18, 15.38], [0.0, 0.0, 17.36], [-6.27, 6.27, 17.5], [-0.07, 0.07, 20.01], [-6.29, 6.27, 20.11], [-0.01, 0.01, 22.11], [-6.27, 4.18, 22.05], [0.0, 2.08, 22.2], [-6.18, 6.33, 24.02], [-4.09, 12.34, 24.25], [-0.01, 4.19, 6.59], [2.09, 6.28, 6.7], [-0.0, 4.18, 8.65], [2.09, 4.18, 8.65], [-0.01, 6.27, 8.66], [2.09, 6.27, 10.66], [-0.01, 4.19, 10.8], [2.09, 6.27, 13.26], [0.0, 4.18, 13.4], [2.09, 6.27, 15.38], [-0.0, 6.27, 15.38], [2.09, 4.18, 15.38], [0.0, 4.18, 17.36], [2.09, 6.27, 17.5], [-0.1, 4.16, 20.03], [2.09, 6.29, 20.11], [0.0, 4.18, 22.12], [-6.28, 8.34, 21.93], [0.0, 6.27, 22.15], [2.18, 6.19, 24.07], [0.32, 4.15, 24.27], [-0.01, 8.37, 6.59], [-2.09, 2.09, 6.7], [-0.0, 8.37, 8.65], [2.09, 8.36, 8.65], [-0.01, 10.46, 8.66], [-2.09, 2.09, 10.66], [-0.01, 8.37, 10.8], [-2.09, 2.09, 13.26], [0.0, 8.36, 13.4], [-2.09, 2.09, 15.38], [0.0, 10.45, 15.38], [2.09, 8.36, 15.38], [0.0, 8.36, 17.36], [-2.09, 2.09, 17.5], [0.1, 8.38, 20.03], [-2.09, 2.08, 20.15], [0.0, 8.37, 22.12], [2.08, 8.36, 22.26], [-4.18, 2.09, 22.2], [-2.08, 2.1, 24.34], [-0.34, 8.38, 24.26], [0.3, 6.35, 43.81], [3.38, 7.42, 43.77], [3.41, 7.41, 41.5], [1.34, 8.46, 41.85], [2.41, 5.32, 41.83], [-0.07, 6.36, 38.82], [3.07, 7.41, 38.82], [3.07, 7.41, 36.39], [0.98, 8.45, 36.39], [2.02, 5.31, 36.39], [-0.07, 6.36, 33.96], [3.07, 7.41, 33.96], [3.07, 7.41, 31.52], [0.98, 8.45, 31.52], [2.02, 5.31, 31.52], [-0.08, 6.32, 29.52], [3.24, 7.73, 29.06], [-4.28, 12.06, 26.57], [1.95, 8.32, 26.02], [2.86, 5.88, 26.52], [-1.79, 2.17, 43.81], [1.29, 3.24, 43.77], [1.32, 3.23, 41.5], [-0.75, 4.27, 41.85], [0.32, 1.13, 41.83], [-2.16, 2.18, 38.82], [0.98, 3.22, 38.82], [0.98, 3.22, 36.39], [-1.11, 4.27, 36.39], [-0.07, 1.13, 36.39], [-2.16, 2.18, 33.96], [0.98, 3.22, 33.96], [0.98, 3.22, 31.52], [-1.11, 4.27, 31.52], [-0.07, 1.13, 31.52], [-2.17, 2.16, 29.14], [0.71, 3.33, 29.1], [0.49, 4.05, 26.59], [-1.95, 4.2, 26.1], [-0.39, 1.99, 26.44], [-3.88, 8.44, 43.81], [-0.8, 9.51, 43.77], [-0.77, 9.5, 41.5], [-2.84, 10.55, 41.85], [-1.77, 7.41, 41.83], [-4.25, 8.45, 38.82], [-1.11, 9.5, 38.82], [-1.11, 9.5, 36.39], [-3.2, 10.54, 36.39], [-2.16, 7.41, 36.39], [-4.25, 8.45, 33.96], [-1.11, 9.5, 33.96], [-1.11, 9.5, 31.52], [-3.2, 10.54, 31.52], [-2.16, 7.41, 31.52], [-4.11, 8.38, 28.51], [-0.85, 9.21, 29.1], [-0.48, 8.48, 26.55], [-2.31, 9.91, 26.5], [-2.9, 6.65, 26.49], [-5.97, 4.26, 43.81], [-2.89, 5.33, 43.77], [-2.86, 5.32, 41.5], [-4.93, 6.36, 41.85], [-3.86, 3.22, 41.83], [-6.34, 4.27, 38.82], [-3.2, 5.31, 38.82], [-3.2, 5.31, 36.39], [-5.29, 6.36, 36.39], [-4.25, 3.22, 36.39], [-6.34, 4.27, 33.96], [-3.2, 5.31, 33.96], [-3.2, 5.31, 31.52], [-5.29, 6.36, 31.52], [-4.25, 3.22, 31.52], [-6.35, 4.35, 29.51], [-3.32, 5.05, 29.09], [-4.11, 4.66, 26.56], [-6.06, 6.77, 26.54], [-3.8, 2.17, 26.4]], "relaxed_positions_A": [[-4.19, 4.19, 6.59], [-2.09, 6.28, 6.7], [-4.18, 4.18, 8.65], [-2.1, 4.18, 8.65], [-4.19, 6.27, 8.66], [-2.09, 6.27, 10.66], [-4.19, 4.19, 10.8], [-2.09, 6.27, 13.26], [-4.18, 4.18, 13.4], [-2.09, 6.27, 15.38], [-4.18, 6.27, 15.38], [-2.09, 4.18, 15.38], [-4.18, 4.18, 17.36], [-2.09, 6.27, 17.5], [-4.12, 4.1, 20.02], [-2.08, 6.25, 20.11], [-4.17, 4.17, 22.11], [-2.08, 4.18, 22.25], [-4.17, 6.26, 21.97], [-2.18, 6.34, 24.07], [-4.26, 4.41, 24.26], [-4.19, 8.37, 6.59], [-2.09, 10.46, 6.7], [-4.18, 8.37, 8.65], [-2.1, 8.36, 8.65], [-4.19, 10.46, 8.66], [-2.09, 10.45, 10.66], [-4.19, 8.37, 10.8], [-2.09, 10.45, 13.26], [-4.18, 8.36, 13.4], [-2.09, 10.45, 15.38], [-4.18, 10.45, 15.38], [-2.09, 8.36, 15.38], [-4.18, 8.36, 17.36], [-2.09, 10.45, 17.5], [-4.19, 8.37, 19.86], [-2.08, 10.46, 20.11], [-4.18, 8.36, 21.99], [-2.08, 8.37, 21.94], [-4.19, 10.47, 21.97], [-2.17, 10.4, 24.02], [-4.19, 8.36, 23.98], [4.17, 8.37, 6.59], [-6.27, 6.28, 6.7], [-0.0, 0.0, 8.65], [-6.28, 4.18, 8.65], [-0.01, 2.09, 8.66], [-6.28, 6.27, 10.66], [-0.01, 0.01, 10.8], [-6.27, 6.27, 13.26], [0.0, 0.0, 13.4], [-6.27, 6.27, 15.38], [0.0, 2.09, 15.38], [-6.27, 4.18, 15.38], [0.0, 0.0, 17.36], [-6.27, 6.27, 17.5], [-0.06, 0.07, 20.01], [-6.29, 6.27, 20.11], [-0.01, 0.01, 22.12], [-6.27, 4.18, 22.07], [-0.0, 2.08, 22.2], [-6.19, 6.33, 24.03], [-4.1, 12.33, 24.26], [-0.01, 4.19, 6.59], [2.09, 6.28, 6.7], [-0.0, 4.18, 8.65], [2.09, 4.18, 8.65], [-0.01, 6.27, 8.66], [2.09, 6.27, 10.66], [-0.01, 4.19, 10.8], [2.09, 6.27, 13.26], [0.0, 4.18, 13.4], [2.09, 6.27, 15.38], [0.0, 6.27, 15.38], [2.09, 4.18, 15.38], [0.0, 4.18, 17.36], [2.09, 6.27, 17.5], [-0.09, 4.16, 20.03], [2.09, 6.29, 20.12], [0.0, 4.18, 22.13], [-6.28, 8.35, 21.95], [0.0, 6.27, 22.16], [2.18, 6.19, 24.08], [0.32, 4.15, 24.27], [-0.01, 8.37, 6.59], [-2.09, 2.09, 6.7], [-0.0, 8.37, 8.65], [2.09, 8.36, 8.65], [-0.01, 10.46, 8.66], [-2.09, 2.09, 10.66], [-0.01, 8.37, 10.8], [-2.09, 2.09, 13.26], [0.0, 8.36, 13.4], [-2.09, 2.09, 15.38], [0.0, 10.45, 15.38], [2.09, 8.36, 15.38], [0.0, 8.36, 17.36], [-2.09, 2.09, 17.5], [0.09, 8.38, 20.03], [-2.09, 2.09, 20.16], [0.0, 8.36, 22.13], [2.08, 8.37, 22.26], [-4.18, 2.09, 22.2], [-2.08, 2.1, 24.34], [-0.33, 8.38, 24.27], [0.31, 6.35, 43.78], [3.39, 7.42, 43.74], [3.42, 7.41, 41.47], [1.35, 8.45, 41.82], [2.41, 5.31, 41.79], [-0.06, 6.36, 38.79], [3.08, 7.4, 38.79], [3.08, 7.4, 36.36], [0.98, 8.45, 36.36], [2.03, 5.31, 36.36], [-0.06, 6.36, 33.92], [3.08, 7.4, 33.92], [3.08, 7.4, 31.49], [0.98, 8.45, 31.49], [2.03, 5.31, 31.49], [-0.07, 6.32, 29.52], [3.22, 7.72, 29.03], [-4.28, 12.06, 26.58], [1.95, 8.33, 26.03], [2.87, 5.88, 26.53], [-1.78, 2.17, 43.78], [1.3, 3.24, 43.74], [1.33, 3.23, 41.47], [-0.74, 4.27, 41.82], [0.32, 1.13, 41.79], [-2.15, 2.18, 38.79], [0.98, 3.22, 38.79], [0.98, 3.22, 36.36], [-1.11, 4.27, 36.36], [-0.06, 1.13, 36.36], [-2.15, 2.18, 33.92], [0.98, 3.22, 33.92], [0.98, 3.22, 31.49], [-1.11, 4.27, 31.49], [-0.06, 1.13, 31.49], [-2.16, 2.15, 29.12], [0.71, 3.31, 29.07], [0.49, 4.05, 26.59], [-1.95, 4.2, 26.09], [-0.39, 1.99, 26.42], [-3.87, 8.44, 43.78], [-0.79, 9.51, 43.74], [-0.76, 9.5, 41.47], [-2.83, 10.54, 41.82], [-1.77, 7.4, 41.79], [-4.24, 8.45, 38.79], [-1.11, 9.49, 38.79], [-1.11, 9.49, 36.36], [-3.2, 10.54, 36.36], [-2.15, 7.4, 36.36], [-4.24, 8.45, 33.92], [-1.11, 9.49, 33.92], [-1.11, 9.49, 31.49], [-3.2, 10.54, 31.49], [-2.15, 7.4, 31.49], [-4.13, 8.38, 28.51], [-0.83, 9.23, 29.08], [-0.48, 8.48, 26.56], [-2.31, 9.91, 26.52], [-2.91, 6.65, 26.5], [-5.96, 4.26, 43.78], [-2.88, 5.33, 43.74], [-2.85, 5.32, 41.47], [-4.92, 6.36, 41.82], [-3.86, 3.22, 41.79], [-6.33, 4.27, 38.79], [-3.2, 5.31, 38.79], [-3.2, 5.31, 36.36], [-5.29, 6.36, 36.36], [-4.24, 3.22, 36.36], [-6.33, 4.27, 33.92], [-3.2, 5.31, 33.92], [-3.2, 5.31, 31.49], [-5.29, 6.36, 31.49], [-4.24, 3.22, 31.49], [-6.34, 4.34, 29.5], [-3.3, 5.04, 29.06], [-4.1, 4.66, 26.57], [-6.06, 6.76, 26.55], [-3.81, 2.18, 26.39]], "largest_force_eV_per_A": 0.029}, "notes_on_the_results": {"warnings": ["In the slab of CsPbF₃, the elements' potentials have shifted from the bulk's by amounts that differ by 0.31 eV, and their mean places its edges.", "The crystals have begun to react or mix, and the values include that. These atoms have lost at least half of their shortest bonds to their own crystal, and are bonded to the other: 1 F of CsPbF₃ (from Pb to Ba).", "In the joined cell, through much of the slab of CsPbF₃, some distances between neighbours have changed by about 0.3 Å beyond any strain, so it may no longer have the structure that is named.", "The comparison with measurements had no search of the whole zone, and took every spin–orbit shift from r²SCAN, so it doesn't test how the edges of CsPbF₃ are found here."]}, "run_times": ["structure search with the learned potential PET-MAD and D3 (185 atoms): 719 s on 16 vCPUs (AMD EPYC).", "r²SCAN+rVV10 potentials and edges of a bulk crystal in our DFT code, 2 runs (5 to 7 atoms): 5 to 8 s each on 16 vCPUs (AMD EPYC).", "HSE06 band edges of a bulk crystal in our DFT code, 2 runs (5 to 7 atoms): 5 to 9 s each on 16 vCPUs (AMD EPYC).", "r²SCAN+rVV10 relaxation of a slab in our DFT code, 5 runs (80 to 185 atoms): 44 to 465 s each on 16 vCPUs (AMD EPYC, Intel Xeon).", "r²SCAN+rVV10 single point of a slab in our DFT code, 5 runs (80 to 185 atoms): 12 to 258 s each on 16 vCPUs (AMD EPYC, Intel Xeon).", "HSE06 band edges of Ba₂ZrO₄, at listed points and over the zone, in our DFT code (7 atoms): 14 s on 16 vCPUs (AMD EPYC).", "HSE06 band edges of CsPbF₃, at listed points and over the zone, in our DFT code (5 atoms): 9 s on 16 vCPUs (AMD EPYC).", "HSE06 band edges of CsPbF₃ over the zone, without and with spin–orbit coupling, each started from r²SCAN, in our DFT code (5 atoms): 24 s on 16 vCPUs (Intel Xeon)."]}